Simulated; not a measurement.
{"formula": "K2U3O8(SeO3)2", "space_group": "P-1", "property": "orbital make-up of the electronic states", "method": {"name": "r²SCAN, with Löwdin's projections of the states", "program": "our DFT code", "known_error": "In our tests on 61 crystals, our DFT code and VASP agreed within 0.05 eV on a centre and 1 point on a share nine times in ten, but another choice of orbitals often changes a share by 10 to 60% of itself, and typically moves a centre by 0.1 eV, or by 0.3 for an early metal's d and 0.7 for a metal's p."}, "notes": ["Our DFT code projects the states on free atoms' orbitals, made orthogonal by Löwdin's method, and our own script averages over energy, so counts and shares are approximate.", "A shell's centre is the mean energy of the middle 80% of its filled states, over all its element's atoms, and its marks are the means around their 10% and 90% points. Its count includes its share of the bonds, so a formally empty shell has one too.", "What a shell has below the lowest energy that is counted, as in the 2s bands of N, O and F, is left out, so its count can be short.", "Energies are from the valence-band top, and states are counted down to −12 eV, or −17 for K 3p. A shell may have gaps between its marks, so its centre is a mean and needn't be a level. Weight in a distant band can pull a mark far out, and the centre too.", "In reality the 5f states of U are much changed by spin–orbit coupling and by correlation, which are left out, so their figures are only a rough guide.", "The shares of the highest filled and the lowest empty state are means over any states that are degenerate with them. Those within 0.3 eV can differ, since a flatter band nearby can outweigh that state.", "The rest of the states lies in shells that aren't named, such as most elements' outer s, or in no orbital, as between the atoms. Most metals' empty p shells aren't projected on, so their neighbours' counts and shares take in part of that weight.", "The d shell of U is wide enough to take in part of the neighbours' states, so its weight in the filled states can be too high.", "These states are calculated without spin–orbit coupling, which would split Se 4p.", "The remaining notes are on the crystal's structure and ground state.", "Where empty 5f levels set the gap, that in r²SCAN can be far narrower than a hybrid functional's, and we haven't tested it against measurement.", "With spin–orbit coupling a gap in r²SCAN is usually too narrow, so it needn't be nearer the real one than the gap without."], "values": {"filled_shells": {"K 3p": {"electrons_per_atom": 6.0, "centre_eV": -11.36, "lower_mark_eV": -11.7, "upper_mark_eV": -11.2}, "U 6d": {"electrons_per_atom": 1.7, "centre_eV": -3.37, "lower_mark_eV": -5.3, "upper_mark_eV": -2.2}, "U 5f": {"electrons_per_atom": 2.6, "centre_eV": -1.89, "lower_mark_eV": -3.2, "upper_mark_eV": -0.6}, "Se 4p": {"electrons_per_atom": 2.1, "centre_eV": -4.95, "lower_mark_eV": -6.3, "upper_mark_eV": -1.4}, "O 2p": {"electrons_per_atom": 4.6, "centre_eV": -2.48, "lower_mark_eV": -5.1, "upper_mark_eV": -0.8}}, "shares_within_0.3_eV_of_the_valence_band_top_percent": {"O 2p": 69, "U 5f": 22, "the rest": 9}, "shares_within_0.3_eV_of_the_conduction_band_bottom_percent": {"U 5f": 97, "O 2p": 2, "Se 4p": 1, "the rest": 1}, "shares_of_the_highest_filled_state_percent": {"O 2p": 64, "U 5f": 24, "Se 4p": 1, "the rest": 10}, "shares_of_the_lowest_empty_state_percent": {"U 5f": 99, "O 2p": 1}}, "structure": {"cell": {"a": 7.094, "b": 6.943, "c": 8.175, "alpha": 105.52, "beta": 103.64, "gamma": 100.49}, "sites": [["K", "2i", 0.2975, 0.6162, 0.1497], ["U", "1a", 0, 0, 0], ["U", "2i", 0.4035, 0.8231, 0.767], ["Se", "2i", 0.173, 0.3146, 0.4467], ["O", "2i", 0.0405, 0.2242, 0.9276], ["O", "2i", 0.0457, 0.7464, 0.7217], ["O", "2i", 0.265, 0.5686, 0.4758], ["O", "2i", 0.2898, 0.1967, 0.3045], ["O", "2i", 0.3147, 0.9754, 0.01], ["O", "2i", 0.3886, 0.0324, 0.677], ["O", "2i", 0.4139, 0.6022, 0.8445]], "relaxed_in": "r²SCAN", "starting_structure": "a guess, made by putting other elements into another crystal's structure, and relaxing or resizing it with learned potentials"}, "ground_state": {"method": "r²SCAN", "program": "our DFT code", "energy_above_hull_meV_per_atom": 0, "magnetic_order": "none"}, "notes_on_the_results": {"notes": ["The highest energy at which K 3p holds most of the states is −11.07 eV, and the next band begins 0.10 eV above that."]}, "run_times": {"this_property": ["Our DFT code, r²SCAN single point with density of states (21 atoms, 4×4×4 k-mesh, 648-point k-mesh for the density of states): 2.5 min on 16 vCPUs (Intel Xeon)."]}}